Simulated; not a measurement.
{"formula": "Fr2NbI2Br4", "space_group": "I4/mmm", "property": "orbital make-up of the electronic states", "method": {"name": "r²SCAN+rVV10, with Löwdin's projections of the states", "program": "our DFT code", "known_error": "In our tests on 61 crystals, our DFT code and VASP agreed within 0.05 eV on a centre and 1 point on a share nine times in ten, but another choice of orbitals often changes a share by 10 to 60% of itself, and typically moves a centre by 0.1 eV, or by 0.3 for an early metal's d and 0.7 for a metal's p."}, "notes": ["Our DFT code projects the states on free atoms' orbitals, made orthogonal by Löwdin's method, and our own script averages over energy, so counts and shares are approximate.", "A shell's centre is the mean energy of the middle 80% of its filled states, over all its element's atoms, and its marks are the means around their 10% and 90% points. Its count includes its share of the bonds, so a formally empty shell has one too.", "Energies are from the valence-band top, and states are counted down to −17 eV. A shell may have gaps between its marks, so its centre is a mean and needn't be a level. Weight in a distant band can pull a mark far out, and the centre too.", "The shares of the highest filled and the lowest empty state are means over any states that are degenerate with them. Those within 0.3 eV can differ, since a flatter band nearby can outweigh that state.", "The rest of the states lies in shells that aren't named, such as most elements' outer s, or in no orbital, as between the atoms. Most metals' empty p shells aren't projected on, so their neighbours' counts and shares take in part of that weight.", "These states are calculated without spin–orbit coupling, which would split Br 4p and I 5p.", "The remaining notes are on the crystal's structure and ground state.", "Nearly all the compounds of Fr from which the hull is built are copies of like elements' compounds, so a missing competing phase is likelier than usual.", "Without a U, the gap in r²SCAN+rVV10 of a compound with moments on an open d shell can be several times too narrow.", "r²SCAN+rVV10 can choose the wrong magnetic order, or give one to a crystal that really has none."], "caution": "The crystal's structure or ground state is in some doubt; see the notes after the results.", "values": {"filled_shells": {"Nb 4d": {"electrons_per_atom": 3.7, "centre_eV": null, "lower_mark_eV": null, "upper_mark_eV": -0.3}, "I 5p": {"electrons_per_atom": 5.4, "centre_eV": -2.33, "lower_mark_eV": -4.0, "upper_mark_eV": -1.5}, "Br 4p": {"electrons_per_atom": 5.4, "centre_eV": -3.26, "lower_mark_eV": -4.6, "upper_mark_eV": -1.9}}, "shares_within_0.3_eV_of_the_valence_band_top_percent": {"Nb 4d": 63, "I 5p": 17, "Br 4p": 16, "the rest": 3}, "shares_within_0.3_eV_of_the_conduction_band_bottom_percent": {"Nb 4d": 74, "Br 4p": 15, "I 5p": 6, "the rest": 5}, "shares_of_the_highest_filled_state_percent": {"Nb 4d": 60, "I 5p": 22, "Br 4p": 16, "the rest": 2}, "shares_of_the_lowest_empty_state_percent": {"Nb 4d": 78, "Br 4p": 12, "I 5p": 3, "the rest": 7}, "other_spins_edge_below_the_valence_band_top_eV": 1.26, "other_spins_edge_above_the_conduction_band_bottom_eV": 0.46, "top_and_bottom_have_opposite_spins": false}, "structure": {"cell": {"a": 7.909, "c": 11.002}, "sites": [["Fr", "4d", 0, 0.5, 0.25], ["Nb", "2a", 0, 0, 0], ["I", "4e", 0, 0, 0.2572], ["Br", "8h", 0.2308, 0.2308, 0]], "relaxed_in": "r²SCAN+rVV10", "starting_structure": "a guess, made by putting other elements into another crystal's structure, with its cell estimated from like compounds, by learned potentials and a fit to DFT's volumes"}, "ground_state": {"method": "r²SCAN+rVV10", "program": "our DFT code", "energy_above_hull_meV_per_atom": 5, "magnetic_order": "ferromagnetic", "kind_of_order_is_decided_in_this_method": false}, "notes_on_the_results": {"notes": ["Part of Nb 4d lies far down, among the s bands, which pull its lower mark down to −8.5 eV, and can pull its centre too, which comes out at −3.55 eV, so neither is given as a value.", "The remaining notes are on the crystal's structure and ground state.", "The magnetic order is undecided, since the lowest states are too close to rank with confidence.", "A distortion to a lower symmetry strains the crystal by up to 2.8% and shifts atoms by up to 0.04 Å, which is averaged out in the structure that is given."]}, "run_times": {"this_property": ["Our DFT code, r²SCAN+rVV10 single point with density of states (18 atoms, 48 k-points, 245-point k-mesh for the density of states, spin-polarised): 4.0 min on 16 vCPUs (Intel Xeon)."]}}